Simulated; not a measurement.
{"material": "Fd-3m PrPt₂(111) on P-1 Mg₂V₂O₇(001)", "family": "metals on semiconductors and insulators", "design": {"substrate": "Mg2V2O7", "film": "PrPt2", "fit": 1}, "method": "One abrupt interface between two stoichiometric slabs in vacuum, at 0 K, with the film strained to the substrate. Indices are on the axes of each space group's standard setting. Each crystal was relaxed beforehand in r²SCAN+rVV10 in VASP. The learned potential PET-MAD ranked its faces and endings, and with D3 chose the arrangement, and but for magnetic metals and some other magnets set the film's thinning and inner displacements and each slab's far face, which DFT holds as they are. r²SCAN+rVV10 in our DFT code (PAW, 480 eV, dipole correction) relaxed up to 6 Å on each side of the interface, and the same atoms of each slab alone, for up to three pairs of endings. The values are those of the pair with the highest work of separation less the cost of its two cuts, which is the potential's less what the bare slabs gain in DFT. Band edges are those of the unstrained bulk crystals in HSE06, plus any spin–orbit shift from r²SCAN in VASP, lined up by the atoms' potentials in each slab's middle, and followed to the interface along any field there.", "check_against_measurements": {"summary": "The barriers were compared with published measurements on 249 pairs, whatever face was measured and with a pair's two barriers related by its measured gap, and were 0.45 eV off for electrons and 0.53 for holes (root mean square), with the largest misses on wide gaps. Their differences between two substrates under one metal beat predicting none, though for electrons only narrowly without the gaps of over 5 eV, but those between two metals on one substrate didn't: they were 0.44 eV off against 0.38, though 70% of those measured at 0.2 eV or more had the right sign. The works were compared with those of 62 pairs, mostly from liquid drops on ceramics or glass and then raised by 28% (the median by which the solid metals' calculated surface energies exceed their liquids' measured surface tensions), and were 0.76 J/m² too high on average, most of all on nitrides, SiC and diamond, and their differences were worse than predicting none (1.04 against 0.54 J/m²). The dipole is unchecked. Where two metals' barriers were calculated to differ by 0.65 eV or more, the measured difference was typically a third of that, so a ranking of metals is the calculation's, and may not hold in real contacts. The 25 electron barriers that were calculated at 0.6 eV or less, with 1.5 eV or more for holes, were 0.5 eV too low on average. About a fifth of the library was added after this comparison: most of its magnets, ordered alloys and semimetals, every crystal of over 24 atoms, and those with Pr, Nd or a noble gas. Eleven electron barriers with those metals, seven of them Cr's, were then 0.77 eV off, or 0.43 without Cr on BN, which was 2.2 eV too low. Three more were stopped unfinished.", "properties": {"electron barrier": {"bar": "missed, with an error in a change of substrate of 0.63 eV, against a bar of 0.40 and 1.31 for predicting no change", "least_change_taken_as_resolved": "0.65 eV"}, "hole barrier": {"bar": "missed, with an error in a change of substrate of 0.80 eV, against a bar of 0.40 and 1.71 for predicting no change", "least_change_taken_as_resolved": "0.8 eV"}}, "failed": {"a barrier's change between two metals on one substrate": "an error of 0.44 eV, against a bar of 0.40 and 0.38 for predicting no change", "work of separation": "an error in a change of 1.04 J/m², against a bar of 0.45 and 0.54 for predicting no change"}}, "known_limit": "Against measurements of liquid metals on crystals with a gap, this method's works of separation did worse than predicting no change. They are those of ideal, clean faces, and can be many times the measured ones, above all on diamond, SiC and nitrides.", "warnings": ["The 4f electrons of Pr are held in the core, as for a trivalent atom, by pslibrary's PAW files with an added f projector that was set by agreement with VASP.", "Nothing tests how far the two crystals would react in time, or whether this interface could be grown. Other faces, endings or oxygen contents can give very different values."], "caution": "Some of these results are doubtful; see the notes after them.", "substrate": {"formula": "Mg2V2O7", "space_group": "P-1", "lattice_lengths_A": [4.923, 5.367, 10.513], "face": "(001)", "cells_in_the_ending": 1, "outer_planes_before_relaxing": "O₂, Mg at 0.4 Å, V at 0.9 Å, O₂ at 1.8 Å", "on_the_relaxed_bare_face": "each element's outermost atom lies at a depth of 0.0 Å for O, 0.6 Å for Mg and 1.0 Å for V", "hse06_gap_eV": 4.22, "r2scan_rvv10_gap_without_spin_orbit_coupling_eV": 3.02, "spin_orbit_coupling_included": false, "bare_ionisation_energy_eV": 8.21, "bare_electron_affinity_eV": 3.99}, "film": {"formula": "PrPt2", "space_group": "Fd-3m", "lattice_lengths_A": [7.769, 7.769, 7.769], "face": "(111)", "cells_in_the_ending": 1, "outer_planes_before_relaxing": "Pr, Pt at 0.6 Å, Pr at 1.1 Å, Pt₃ at 2.8 Å", "on_the_relaxed_bare_face": "each element's outermost atom lies at a depth of 0.0 Å for Pr and 0.5 Å for Pt", "note": "The lattice lengths are the unstrained crystal's, and the bare levels the strained film's.", "bare_work_function_eV": 3.57}, "fit": "3 cells of PrPt₂(111) on 3 of Mg₂V₂O₇(001), with [10-1] along [010], in 78.4 Å² and 186 atoms; the film is strained by +3.0% and −2.9% in the plane and +0.2% along its normal", "values": {"electron_barrier_eV": 0.4, "hole_barrier_eV": 3.82, "work_of_separation_J_per_m2": 2.27, "shortest_distance_across_A": 2.29, "interface_dipole_eV": -0.82}, "standard_errors": {"electron_barrier_eV": 0.2, "hole_barrier_eV": 0.2, "interface_dipole_eV": 0.2}, "definitions": {"electron_barrier_eV": "The substrate's conduction edge less the Fermi level.", "hole_barrier_eV": "The Fermi level less the substrate's valence edge.", "work_of_separation_J_per_m2": "The energy to part the interface into two relaxed slabs, with the film still strained.", "shortest_distance_across_A": "The shortest distance between an atom of the substrate and one of the film.", "interface_dipole_eV": "How far joining raises the film's levels against the substrate's, from where a common vacuum level puts them.", "standard_errors": "Rough allowances for tied endings, a field in a slab, charge in r²SCAN's bands or a semimetal's gap on the k-mesh. They aren't statistical, and leave out the method's own error."}, "search": ["the learned potential PET-MAD, with D3's dispersion, relaxed 48 placings of 3 pairs of endings, and has a work of separation of 2.56 J/m² for this one", "Mg₂V₂O₇ ends, before relaxing and in one cell of its face, in O₂, Mg at 0.4 Å, V at 0.9 Å, O₂ at 1.8 Å", "PrPt₂ ends, before relaxing and in one cell of its face, in Pr, Pt at 0.6 Å, Pr at 1.1 Å, Pt₃ at 2.8 Å", "the potential has no spin, and was given La in place of Pr"], "other_endings": ["in the same DFT with PrPt₂ ending in Pt, Pr at 0.6 Å, Pt₃ at 2.2 Å, which ranks 0.66 J/m² behind: electron barrier 0.51 eV, hole barrier 3.71 eV, dipole −0.53 eV and work of separation 1.47 J/m², with a bare work function of 3.97 eV for PrPt₂ and Pt–O nearest across (its joined cell's furthest atom, of O, moved 0.76 Å; less sure, for charge in r²SCAN's own bands)", "in the same DFT with PrPt₂ ending in Pr, Pt₃ at 1.7 Å, which ranks 0.82 J/m² behind: electron barrier 0.36 eV, hole barrier 3.86 eV, dipole −1.89 eV and work of separation 1.32 J/m², with a bare work function of 2.46 eV for PrPt₂ and Pr–O nearest across (its joined cell's furthest atom, of O, moved 1.66 Å; less sure, for charge in r²SCAN's own bands and a rearranged joined cell)"], "bonding": "shortest distance across 2.29 Å (Pr–O, the film's atom first); contacts within 1.17 times their covalent radii and 0.7 Å of both atoms' shortest: Pr–O 20.4 per nm² at 2.29–3.02 Å, Pt–V 2.6 per nm² at 2.35–2.37 Å, Pt–Mg 1.3 per nm² at 2.95 Å, Pr–Mg 1.3 per nm² at 3.18 Å", "structure": {"cell_A": [[-0.784, 5.309, 0.0], [-14.769, 0.0, 0.0], [0.0, 0.0, 46.08]], "symbols": "O O Mg V O O O V Mg O O O O Mg V O O O V Mg O O O O Mg V O O O V Mg O O O O Mg V O O O V Mg O O O O Mg V O O O V Mg O O O O Mg V O O O V Mg O O O O Mg V O O O V Mg O O O O Mg V O O O V Mg O O O O Mg V O O O V Mg O O O O Mg V O O O V Mg O O O O Mg V O O O V Mg O O O O Mg V O O O V Mg O O Pt Pt Pt Pr Pt Pr Pt Pt Pt Pr Pt Pr Pt Pt Pt Pr Pt Pr Pt Pt Pt Pr Pt Pr Pt Pt Pt Pr Pt Pr Pt Pt Pt Pr Pt Pr Pt Pt Pt Pr Pt Pr Pt Pt Pt Pr Pt Pr Pt Pt Pt Pr Pt Pr", "substrate_atoms": 132, "positions_from_the_learned_potential_A": [[-7.21, 3.11, 6.84], [-8.87, 0.85, 7.11], [-5.82, 4.48, 7.42], [-8.3, 2.27, 7.8], [-9.57, 3.26, 8.38], [-6.97, 5.15, 8.79], [-7.61, 2.03, 9.47], [-6.64, 0.67, 10.12], [-9.11, 3.04, 10.61], [-5.25, 1.28, 10.9], [-8.37, 4.9, 11.05], [-5.66, 3.85, 11.88], [-7.93, 2.14, 12.13], [-9.0, 0.38, 12.34], [-6.58, 2.86, 12.91], [-5.53, 1.56, 13.6], [-7.08, 3.76, 14.18], [-9.46, 5.25, 14.35], [-9.76, 1.02, 15.15], [-8.28, 4.24, 15.66], [-8.97, 2.35, 15.83], [-6.27, 0.57, 16.08], [-9.61, 5.25, 16.92], [-6.9, 3.48, 17.18], [-7.59, 1.58, 17.34], [-6.12, 4.8, 17.85], [-6.41, 0.57, 18.66], [-8.8, 2.06, 18.83], [-10.35, 4.26, 19.41], [-9.3, 2.97, 20.1], [-6.09, 0.13, 20.66], [-7.94, 3.64, 20.92], [-5.39, 2.01, 21.12], [-7.49, 0.77, 22.34], [-5.73, 4.65, 22.26], [-6.8, 2.79, 22.48], [-9.19, 5.01, 23.27], [-8.44, 3.5, 23.73], [-8.67, 0.47, 24.82], [-6.11, 2.66, 24.46], [-6.85, 3.34, 25.87], [-5.03, 1.31, 25.27], [-6.5, 5.08, 26.15], [-8.48, 2.79, 26.43], [-2.29, 3.11, 6.84], [-3.95, 0.85, 7.11], [-0.89, 4.48, 7.42], [-3.37, 2.27, 7.8], [-4.64, 3.26, 8.38], [-2.04, 5.15, 8.79], [-2.68, 2.03, 9.47], [-1.72, 0.67, 10.12], [-4.19, 3.04, 10.61], [-0.33, 1.28, 10.9], [-3.45, 4.9, 11.05], [-0.74, 3.85, 11.88], [-3.01, 2.14, 12.13], [-4.08, 0.38, 12.34], [-1.66, 2.86, 12.91], [-0.61, 1.56, 13.6], [-2.16, 3.76, 14.18], [-4.54, 5.25, 14.35], [-4.84, 1.02, 15.15], [-3.36, 4.24, 15.66], [-4.05, 2.35, 15.83], [-1.34, 0.57, 16.08], [-4.69, 5.25, 16.92], [-1.98, 3.48, 17.18], [-2.67, 1.58, 17.34], [-1.19, 4.8, 17.85], [-1.49, 0.57, 18.66], [-3.87, 2.06, 18.83], [-5.42, 4.26, 19.41], [-4.37, 2.97, 20.1], [-1.17, 0.13, 20.66], [-3.09, 3.73, 20.97], [-15.04, 1.92, 21.16], [-2.68, 1.06, 21.52], [-0.68, 4.47, 21.98], [-1.78, 2.79, 22.18], [-3.5, 0.14, 22.68], [-3.13, 4.48, 23.59], [-3.84, 1.52, 23.75], [-1.38, 2.5, 24.38], [-2.99, 2.99, 24.78], [-1.55, 0.57, 25.32], [-3.35, 4.32, 26.04], [-3.27, 1.65, 26.17], [-12.13, 3.11, 6.84], [-13.8, 0.85, 7.11], [-10.74, 4.48, 7.42], [-13.22, 2.27, 7.8], [-14.49, 3.26, 8.38], [-11.89, 5.15, 8.79], [-12.53, 2.03, 9.47], [-11.57, 0.67, 10.12], [-14.03, 3.04, 10.61], [-10.18, 1.28, 10.9], [-13.29, 4.9, 11.05], [-10.58, 3.85, 11.88], [-12.86, 2.14, 12.13], [-13.93, 0.38, 12.34], [-11.5, 2.86, 12.91], [-10.45, 1.56, 13.6], [-12.0, 3.76, 14.18], [-14.38, 5.25, 14.35], [-14.68, 1.02, 15.15], [-13.21, 4.24, 15.66], [-13.9, 2.35, 15.83], [-11.19, 0.57, 16.08], [-14.53, 5.25, 16.92], [-11.83, 3.48, 17.18], [-12.52, 1.58, 17.34], [-11.04, 4.8, 17.85], [-11.34, 0.57, 18.66], [-13.72, 2.06, 18.83], [-15.27, 4.26, 19.41], [-14.22, 2.97, 20.1], [-11.01, 0.13, 20.66], [-12.83, 3.71, 20.82], [-10.29, 1.98, 21.15], [-12.46, 0.87, 22.28], [-10.65, 4.56, 22.47], [-11.81, 2.82, 22.21], [-14.22, 4.98, 23.01], [-13.26, 3.58, 23.48], [-14.38, 0.31, 24.33], [-11.06, 3.4, 25.7], [-11.81, 4.95, 25.91], [-9.6, 2.25, 24.8], [-11.26, 1.03, 24.87], [-13.44, 4.44, 26.26], [-5.1, 2.04, 39.2], [-5.5, 4.66, 39.22], [-7.64, 2.93, 39.24], [-7.29, 0.26, 38.14], [-4.04, 0.81, 37.03], [-6.03, 3.18, 36.55], [-3.79, 4.93, 34.83], [-3.4, 2.27, 34.83], [-5.6, 0.5, 34.82], [-6.02, 3.17, 33.14], [-7.14, 0.16, 32.57], [-3.97, 0.68, 31.74], [-6.9, 4.24, 30.11], [-6.49, 1.59, 30.31], [-4.28, 3.3, 30.19], [-3.94, 0.14, 28.0], [-5.81, 2.71, 27.98], [-7.59, 0.56, 27.37], [-14.68, 0.27, 39.2], [-15.09, 2.89, 39.22], [-2.46, 1.16, 39.24], [-2.89, 3.8, 38.14], [-14.41, 4.35, 37.03], [-0.84, 1.41, 36.55], [-13.37, 3.16, 34.83], [-12.99, 0.5, 34.83], [-1.2, 4.04, 34.82], [-0.83, 1.4, 33.14], [-2.84, 3.73, 32.57], [-14.39, 4.34, 31.99], [-1.73, 2.35, 30.46], [-2.03, 5.05, 30.26], [-13.9, 1.72, 30.4], [-13.93, 4.63, 28.51], [-0.41, 1.18, 28.0], [-2.19, 3.2, 27.67], [-10.28, 3.81, 39.2], [-9.9, 1.12, 39.22], [-12.83, 4.7, 39.24], [-12.48, 2.03, 38.14], [-9.22, 2.58, 37.03], [-11.21, 4.95, 36.55], [-8.19, 1.39, 34.83], [-8.59, 4.04, 34.83], [-10.78, 2.27, 34.82], [-11.2, 4.94, 33.14], [-12.39, 2.02, 32.66], [-9.06, 2.56, 31.79], [-11.29, 0.95, 30.51], [-11.82, 3.58, 30.46], [-9.47, 5.18, 30.3], [-10.23, 2.83, 28.1], [-10.35, 0.11, 28.19], [-13.36, 2.13, 25.4]], "relaxed_positions_A": [[-7.21, 3.11, 6.84], [-8.87, 0.85, 7.11], [-5.82, 4.48, 7.42], [-8.3, 2.27, 7.8], [-9.57, 3.26, 8.38], [-6.97, 5.15, 8.79], [-7.61, 2.03, 9.47], [-6.64, 0.67, 10.12], [-9.11, 3.04, 10.61], [-5.25, 1.28, 10.9], [-8.37, 4.9, 11.05], [-5.66, 3.85, 11.88], [-7.93, 2.14, 12.13], [-9.0, 0.38, 12.34], [-6.58, 2.86, 12.91], [-5.53, 1.56, 13.6], [-7.08, 3.76, 14.18], [-9.46, 5.25, 14.35], [-9.76, 1.02, 15.15], [-8.28, 4.24, 15.66], [-8.97, 2.35, 15.83], [-6.27, 0.57, 16.08], [-9.61, 5.25, 16.92], [-6.9, 3.48, 17.18], [-7.59, 1.58, 17.34], [-6.12, 4.8, 17.85], [-6.41, 0.57, 18.66], [-8.8, 2.06, 18.83], [-10.35, 4.26, 19.41], [-9.3, 2.97, 20.1], [-6.09, 0.13, 20.66], [-7.94, 3.64, 20.9], [-5.41, 2.03, 21.1], [-7.45, 0.75, 22.31], [-5.75, 4.64, 22.27], [-6.83, 2.78, 22.51], [-9.23, 4.98, 23.2], [-8.54, 3.44, 23.6], [-8.69, 0.43, 24.74], [-6.13, 2.62, 24.64], [-6.72, 3.32, 26.1], [-4.99, 1.15, 25.12], [-6.53, 5.09, 26.2], [-8.38, 2.75, 26.5], [-2.29, 3.11, 6.84], [-3.95, 0.85, 7.11], [-0.89, 4.48, 7.42], [-3.37, 2.27, 7.8], [-4.64, 3.26, 8.38], [-2.04, 5.15, 8.79], [-2.68, 2.03, 9.47], [-1.72, 0.67, 10.12], [-4.19, 3.04, 10.61], [-0.33, 1.28, 10.9], [-3.45, 4.9, 11.05], [-0.74, 3.85, 11.88], [-3.01, 2.14, 12.13], [-4.08, 0.38, 12.34], [-1.66, 2.86, 12.91], [-0.61, 1.56, 13.6], [-2.16, 3.76, 14.18], [-4.54, 5.25, 14.35], [-4.84, 1.02, 15.15], [-3.36, 4.24, 15.66], [-4.05, 2.35, 15.83], [-1.34, 0.57, 16.08], [-4.69, 5.25, 16.92], [-1.98, 3.48, 17.18], [-2.67, 1.58, 17.34], [-1.19, 4.8, 17.85], [-1.49, 0.57, 18.66], [-3.87, 2.06, 18.83], [-5.42, 4.26, 19.41], [-4.37, 2.97, 20.1], [-1.17, 0.13, 20.66], [-3.08, 3.75, 20.91], [-15.04, 1.91, 21.15], [-2.68, 1.08, 21.44], [-0.68, 4.46, 21.99], [-1.78, 2.79, 22.15], [-3.51, 0.17, 22.62], [-3.16, 4.48, 23.48], [-3.88, 1.6, 23.61], [-1.42, 2.52, 24.29], [-3.02, 2.99, 24.67], [-1.48, 0.64, 25.36], [-3.27, 4.35, 25.94], [-3.28, 1.67, 26.06], [-12.13, 3.11, 6.84], [-13.8, 0.85, 7.11], [-10.74, 4.48, 7.42], [-13.22, 2.27, 7.8], [-14.49, 3.26, 8.38], [-11.89, 5.15, 8.79], [-12.53, 2.03, 9.47], [-11.57, 0.67, 10.12], [-14.03, 3.04, 10.61], [-10.18, 1.28, 10.9], [-13.29, 4.9, 11.05], [-10.58, 3.85, 11.88], [-12.86, 2.14, 12.13], [-13.93, 0.38, 12.34], [-11.5, 2.86, 12.91], [-10.45, 1.56, 13.6], [-12.0, 3.76, 14.18], [-14.38, 5.25, 14.35], [-14.68, 1.02, 15.15], [-13.21, 4.24, 15.66], [-13.9, 2.35, 15.83], [-11.19, 0.57, 16.08], [-14.53, 5.25, 16.92], [-11.83, 3.48, 17.18], [-12.52, 1.58, 17.34], [-11.04, 4.8, 17.85], [-11.34, 0.57, 18.66], [-13.72, 2.06, 18.83], [-15.27, 4.26, 19.41], [-14.22, 2.97, 20.1], [-11.01, 0.13, 20.66], [-12.84, 3.71, 20.79], [-10.3, 2.0, 21.12], [-12.48, 0.87, 22.27], [-10.69, 4.61, 22.36], [-11.83, 2.83, 22.23], [-14.23, 4.98, 23.04], [-13.26, 3.6, 23.55], [-14.35, 0.35, 24.34], [-11.04, 3.38, 25.78], [-11.84, 4.95, 25.97], [-9.56, 2.24, 24.89], [-11.26, 1.03, 24.93], [-13.48, 4.41, 26.3], [-5.06, 2.11, 39.19], [-5.46, 4.73, 39.21], [-7.61, 3.0, 39.22], [-7.26, 0.33, 38.13], [-4.0, 0.88, 37.01], [-5.99, 3.25, 36.53], [-3.75, 5.0, 34.82], [-3.37, 2.34, 34.81], [-5.56, 0.57, 34.81], [-5.98, 3.24, 33.12], [-7.17, 0.21, 32.58], [-3.96, 0.79, 31.78], [-6.88, 4.35, 30.16], [-6.49, 1.69, 30.41], [-4.26, 3.45, 30.32], [-3.94, 0.24, 27.99], [-5.69, 2.76, 28.14], [-7.56, 0.57, 27.53], [-14.65, 0.34, 39.19], [-15.05, 2.96, 39.21], [-2.42, 1.23, 39.22], [-2.86, 3.87, 38.13], [-14.37, 4.42, 37.01], [-0.81, 1.48, 36.53], [-13.33, 3.23, 34.82], [-12.95, 0.57, 34.81], [-1.16, 4.11, 34.81], [-0.79, 1.47, 33.12], [-2.78, 3.83, 32.6], [-14.36, 4.42, 32.01], [-1.67, 2.5, 30.49], [-2.06, 5.18, 30.29], [-13.87, 1.75, 30.4], [-14.06, 4.52, 28.53], [-0.46, 1.3, 28.04], [-2.43, 3.23, 27.75], [-10.25, 3.88, 39.19], [-9.86, 1.19, 39.21], [-12.79, 4.77, 39.22], [-12.44, 2.1, 38.13], [-9.18, 2.65, 37.01], [-11.17, 5.02, 36.53], [-8.15, 1.46, 34.82], [-8.55, 4.11, 34.81], [-10.75, 2.34, 34.81], [-11.16, 5.01, 33.12], [-12.36, 2.09, 32.66], [-9.05, 2.64, 31.78], [-11.27, 1.01, 30.52], [-11.83, 3.65, 30.47], [-9.47, 5.26, 30.29], [-10.18, 2.86, 28.12], [-10.44, 0.11, 28.21], [-13.32, 2.15, 25.47]], "largest_force_eV_per_A": 0.073}, "notes_on_the_results": {"warnings": ["The Fermi level has reached r²SCAN's own conduction band, whose carriers hold it back, so the barriers are less sure. The edges are read just behind the relaxed atoms.", "The joined cell has rearranged, moving an atom of O in Mg₂V₂O₇ by 1.9 Å and an atom of Pr in PrPt₂ by 2.3 Å, and another search could end elsewhere.", "The crystals have begun to react or mix, and the values include that. These atoms have lost at least half of their shortest bonds to their own crystal, and are bonded to the other: 1 O of Mg₂V₂O₇ (from V to Pr) and 1 Pr of PrPt₂ (from Pt to O)."]}, "run_times": ["structure search with the learned potential PET-MAD and D3 (186 atoms): 589 s on 16 vCPUs (AMD EPYC).", "r²SCAN+rVV10 potentials and edges of a bulk crystal in our DFT code (22 atoms): 8 s on 16 vCPUs (AMD EPYC).", "HSE06 band edges of a bulk crystal in our DFT code (22 atoms): 21 s on 16 vCPUs (Intel Xeon).", "r²SCAN+rVV10 relaxation of a slab in our DFT code, 5 runs (54 to 186 atoms): 160 to 2,152 s each on 16 vCPUs (Intel Xeon).", "r²SCAN+rVV10 single point of a slab in our DFT code, 5 runs (54 to 186 atoms): 46 to 727 s each on 16 vCPUs (Intel Xeon).", "r²SCAN+rVV10 relaxation of a slab in our DFT code, 2 runs (54 atoms): 1,111 to 1,759 s each on 16 vCPUs (Intel Xeon).", "r²SCAN+rVV10 single point of a slab in our DFT code, 2 runs (54 atoms): 227 to 421 s each on 16 vCPUs (Intel Xeon)."]}